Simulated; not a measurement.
{"series": "Pairs of Si on a site of Zr with a defect on a site of Zr in monoclinic ZrO2, at the charge +1", "what_changes": "the partner", "about": "These values are gathered from the members' own records, and the series may have further members that aren't given here. A pair of members is compared in the methods that have both. The methods disagree on it if two put it in opposite orders, each by more than any stated margin, and it's otherwise too close to tell if one is within that margin. Signs are counted likewise. A percentage is null where the mean size is within the margin. Agreement between methods doesn't show that they're right.", "quantities": [{"quantity": "the relaxation volume with the Fermi level tied to the conduction band's edge, in Å³", "methods_and_checks": ["Plane-wave PAW DFT, from supercells' stresses, with each method on its own lattice. Against measurements, and as a share of their mean size, HSE06 missed the volumes of 12 dopants in Si, Ge, GaAs and diamond by 20% on average, the pressure shifts of 16 levels in Si, Ge, GaAs and InP by 19%, and the traceless dipoles of 6 defects in Si and diamond by 26%, with every clear sign right. Most of those levels' shifts are largely the band's own. No other host was checked, and so no oxide or nitride."], "members": [{"member": "Ge on a site of Zr", "HSE06": -3.0, "DD-r²SCAN": -2.2, "r²SCAN": -2.2}, {"member": "Nb on a site of Zr", "HSE06": -6.0, "DD-r²SCAN": -5.1, "r²SCAN": -4.9}, {"member": "Si on a site of Zr", "HSE06": -7.4, "DD-r²SCAN": -7.5, "r²SCAN": -7.3}, {"member": "Ta on a site of Zr", "HSE06": -5.9, "DD-r²SCAN": -5.1, "r²SCAN": -5.1}], "agreement": {"margin": 0.7, "all methods": {"on_each_member's_sign": {"agree": 4, "disagree": 0}, "on_each_pair's_order": {"agree": 5, "disagree": 0, "too_close_to_tell": 1}}, "DD-r²SCAN against HSE06": {"on_each_member's_sign": {"agree": 4, "disagree": 0}, "on_each_pair's_order": {"agree": 5, "disagree": 0, "too_close_to_tell": 1}, "mean_difference": 0.6, "mean_absolute_difference_as_percent_of_the_mean_size": 11.7, "mean_absolute_difference_in_changes_between_members_as_percent_of_their_mean_size": 22.6}, "r²SCAN against HSE06": {"on_each_member's_sign": {"agree": 4, "disagree": 0}, "on_each_pair's_order": {"agree": 5, "disagree": 0, "too_close_to_tell": 1}, "mean_difference": 0.7, "mean_absolute_difference_as_percent_of_the_mean_size": 12.6, "mean_absolute_difference_in_changes_between_members_as_percent_of_their_mean_size": 22.6}}}]}